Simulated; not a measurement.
{"formula": "Fr2SCl6", "space_group": "Fm-3m", "property": "band gap", "method": {"name": "HSE06, without phonons or spin–orbit coupling, but for the values that name the coupling", "program": "dft", "known_error": "In our tests on 150 semiconductors to which it gave 1 to 4 eV, HSE06 missed the measured gap by 0.3 eV on average, and was up to about 1 eV too narrow in ionic ones."}, "notes": ["The change that spin–orbit coupling makes to the gap is from HSE06 made self-consistent with it.", "The remaining notes are on the crystal's structure and ground state.", "Nearly all the compounds of Fr from which the hull is built are copies of like elements' compounds, so a missing competing phase is likelier than usual."], "structure": {"cell": {"a": 10.296}, "sites": [["Fr", "8c", 0.25, 0.25, 0.25], ["S", "4a", 0, 0, 0], ["Cl", "24e", 0.2273, 0, 0]], "relaxed_in": "r²SCAN+rVV10", "starting_structure": "a guess, made by putting other elements into another crystal's structure, with its cell estimated from like compounds, by learned potentials and a fit to DFT's volumes"}, "values": {"band_gap_eV": 3.03, "gap_type": "indirect", "valence_top_at": "W", "conduction_bottom_at": "L", "least_direct_gap_eV": 3.21, "least_direct_gap_at": "L", "band_gap_with_spin_orbit_eV": 3.03, "least_direct_gap_with_spin_orbit_eV": 3.2}, "ground_state": {"method": "r²SCAN+rVV10", "program": "dft", "energy_above_hull_meV_per_atom": 0, "band_gap_eV": 2.45, "band_gap_with_spin_orbit_eV": 2.45, "magnetic_order": "none"}, "run_times": {"this_property": ["HSE06 single point (9 atoms, 4×4×4 k-mesh): 14 s on 16 vCPUs (Intel Xeon).", "HSE06 single point with band energies (9 atoms, 16 k-points, bands at 2 k-points): 8 s on 16 vCPUs (Intel Xeon).", "HSE06+SOC single point with band energies (9 atoms, 16 k-points, bands at 2 k-points): 3.1 min on 32 vCPUs (Intel Xeon).", "Together these used 1.8 vCPU-hours."]}}